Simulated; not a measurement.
{"material": "Fm-3m ZrN(100) on R-3m BaGeF₆(10-10)", "family": "metals on semiconductors and insulators", "design": {"substrate": "BaGeF6", "film": "ZrN", "fit": 1}, "method": "One abrupt interface between two stoichiometric slabs in vacuum, at 0 K, with the film strained to the substrate. Each crystal was relaxed beforehand in r²SCAN+rVV10 in VASP. The learned potential PET-MAD ranked its faces and endings, and with D3 chose the arrangement, and but for a ferromagnet set the film's thinning and inner displacements and each slab's far face, which DFT holds as they are. r²SCAN+rVV10 in our DFT code (PAW, 480 eV, dipole correction) relaxed up to 6 Å on each side of the interface, and the same atoms of each slab alone, for up to three pairs of endings. The values are those of the pair with the highest work of separation less what its two cuts cost in the potential. Band edges are those of the unstrained bulk crystals in HSE06, plus any spin–orbit shift from r²SCAN in VASP, lined up by the atoms' potentials in each slab's middle, and followed to the interface along any field there.", "check_against_measurements": {"summary": "The barriers were compared with published measurements on 249 pairs, whatever face was measured and with a pair's two barriers related by its measured gap, and were 0.45 eV off for electrons and 0.53 for holes (root mean square), with the largest misses on wide gaps. Their differences between two substrates under one metal beat predicting none, though for electrons only narrowly without the gaps of over 5 eV, but those between two metals on one substrate didn't: they were 0.44 eV off against 0.38, though 70% of those measured at 0.2 eV or more had the right sign. The works were compared with those of 62 pairs, mostly from liquid drops on ceramics or glass and then raised by 28% (the median by which the solid metals' calculated surface energies exceed their liquids' measured surface tensions), and were 0.76 J/m² too high on average, most of all on nitrides, SiC and diamond, and their differences were worse than predicting none (1.04 against 0.54 J/m²). The dipole is unchecked. Where two metals' barriers were calculated to differ by 0.65 eV or more, the measured difference was typically a third of that, so a ranking of metals is the calculation's, and may not hold in real contacts. The 25 electron barriers that were calculated at 0.6 eV or less, with 1.5 eV or more for holes, were 0.5 eV too low on average. About a fifth of the library was added after this comparison: most of its magnets, ordered alloys and semimetals, every crystal of over 24 atoms, and those with Pr, Nd or a noble gas. Eleven electron barriers with those metals, seven of them Cr's, were then 0.77 eV off, or 0.43 without Cr on BN, which was 2.2 eV too low. Three more were stopped unfinished.", "properties": {"electron barrier": {"bar": "missed, with an error in a change of substrate of 0.63 eV, against a bar of 0.40 and 1.31 for predicting no change", "least_change_taken_as_resolved": "0.65 eV"}, "hole barrier": {"bar": "missed, with an error in a change of substrate of 0.80 eV, against a bar of 0.40 and 1.71 for predicting no change", "least_change_taken_as_resolved": "0.8 eV"}}, "failed": {"a barrier's change between two metals on one substrate": "an error of 0.44 eV, against a bar of 0.40 and 0.38 for predicting no change", "work of separation": "an error in a change of 1.04 J/m², against a bar of 0.45 and 0.54 for predicting no change"}}, "warnings": ["Nothing tests whether the two crystals would react, or whether this interface could be grown. Other faces, endings or oxygen contents can give very different values."], "caution": "Some of these results are doubtful; see the notes after them.", "substrate": {"formula": "BaGeF6", "space_group": "R-3m", "lattice_lengths_A": [7.271, 7.271, 7.058], "face": "(10-10)", "cells_in_the_ending": 1, "outer_planes_before_relaxing": "F, F₂ at 0.7 Å, BaGe at 1.4 Å, F₃ at 2.1 Å", "hse06_gap_eV": 8.56, "spin_orbit_coupling_included": true, "bare_ionisation_energy_eV": 10.75, "bare_electron_affinity_eV": 2.2}, "film": {"formula": "ZrN", "space_group": "Fm-3m", "lattice_lengths_A": [4.58, 4.58, 4.58], "face": "(100)", "cells_in_the_ending": 1, "outer_planes_before_relaxing": "ZrN, ZrN at 2.3 Å", "bare_work_function_eV": 2.1}, "fit": "5 cells of ZrN(100) on 1 of BaGeF₆(10-10), with [031] along [0001], in 51.3 Å² and 132 atoms; the film is strained by +0.4% and −2.5% in the plane and +0.6% along its normal", "values": {"electron_barrier_eV": 1.57, "hole_barrier_eV": 6.98, "work_of_separation_J_per_m2": 1.7, "shortest_distance_across_A": 2.02, "interface_dipole_eV": -1.67}, "standard_errors": {}, "definitions": {"electron_barrier_eV": "The substrate's conduction edge less the Fermi level.", "hole_barrier_eV": "The Fermi level less the substrate's valence edge.", "work_of_separation_J_per_m2": "The energy to part the interface into two relaxed slabs, with the film still strained.", "shortest_distance_across_A": "The shortest distance between an atom of the substrate and one of the film.", "interface_dipole_eV": "How far joining raises the film's levels against the substrate's, from where a common vacuum level puts them."}, "search": ["the learned potential PET-MAD, with D3's dispersion, relaxed 32 placings, and has a work of separation of 0.94 J/m² for this one", "BaGeF₆ ends, before relaxing and in one cell of its face, in F, F₂ at 0.7 Å, BaGe at 1.4 Å, F₃ at 2.1 Å", "ZrN ends, before relaxing and in one cell of its face, in ZrN, ZrN at 2.3 Å"], "other_endings": [], "bonding": "shortest distance across 2.02 Å (Zr–F, the film's atom first); contacts within 1.17 times their covalent radii and 0.7 Å of both atoms' shortest: Zr–F 5.8 per nm² at 2.02–2.06 Å", "structure": {"cell_A": [[7.058, 0.0, 0.0], [0.0, 7.271, 0.0], [0.0, 0.0, 48.0]], "symbols": "F F F Ba Ge F F F F F F Ba Ge F F F F F F Ba Ge F F F F F F Ba Ge F F F F F F Ba Ge F F F F F F Ba Ge F F F F F F Ba Ge F F F F F F Ba Ge F F F F F F Ba Ge F F F Zr N Zr N Zr N Zr N Zr N Zr N Zr N Zr N Zr N Zr N Zr N Zr N Zr N Zr N Zr N Zr N Zr N Zr N Zr N Zr N Zr N Zr N Zr N Zr N Zr N Zr N Zr N Zr N Zr N Zr N", "substrate_atoms": 72, "positions_from_the_learned_potential_A": [[4.66, 7.27, 7.26], [6.94, 1.23, 7.94], [6.95, 6.05, 7.93], [2.26, 0.0, 8.8], [5.84, 0.0, 8.61], [0.05, 3.64, 9.41], [4.77, 5.99, 9.37], [4.76, 1.27, 9.38], [2.27, 4.87, 9.97], [2.27, 2.41, 9.96], [6.87, 0.0, 10.13], [4.77, 3.64, 10.8], [1.19, 3.64, 10.75], [2.44, 0.0, 11.49], [0.18, 2.38, 11.55], [0.18, 4.9, 11.56], [4.59, 1.24, 12.2], [4.6, 6.03, 12.2], [2.34, 3.64, 12.15], [7.04, 0.0, 12.89], [3.52, 7.27, 12.94], [4.8, 3.64, 13.58], [2.45, 6.02, 13.65], [2.45, 1.25, 13.65], [6.96, 4.89, 14.3], [6.96, 2.38, 14.3], [4.61, 0.0, 14.38], [2.35, 3.64, 15.03], [5.88, 3.64, 15.03], [0.1, 0.0, 15.68], [4.8, 2.38, 15.75], [4.8, 4.89, 15.75], [2.26, 1.25, 16.4], [2.26, 6.02, 16.4], [6.96, 3.64, 16.47], [4.71, 0.0, 17.13], [1.18, 0.0, 17.13], [2.45, 3.64, 17.78], [0.1, 6.02, 17.85], [0.1, 1.25, 17.85], [4.61, 4.89, 18.5], [4.61, 2.38, 18.5], [2.26, 0.0, 18.57], [0.0, 3.64, 19.22], [3.53, 3.64, 19.22], [4.8, 0.0, 19.88], [2.45, 2.38, 19.95], [2.45, 4.89, 19.95], [6.96, 1.25, 20.6], [6.96, 6.02, 20.6], [4.61, 3.64, 20.67], [2.36, 7.26, 21.19], [5.89, 0.0, 21.29], [0.06, 3.57, 22.19], [4.84, 6.05, 22.11], [4.83, 1.24, 22.09], [2.24, 4.82, 22.71], [2.18, 2.26, 22.9], [7.02, 0.02, 22.74], [4.66, 3.64, 23.33], [1.2, 3.62, 23.57], [2.54, 6.95, 24.45], [0.09, 2.47, 24.45], [0.15, 4.92, 24.3], [4.54, 1.26, 24.94], [4.78, 5.97, 25.04], [2.34, 3.69, 24.94], [0.12, 0.04, 25.29], [3.69, 7.2, 25.79], [2.96, 5.91, 26.86], [2.5, 1.06, 26.57], [5.12, 0.11, 27.02], [0.73, 6.5, 40.52], [2.85, 5.77, 40.74], [1.44, 1.41, 38.33], [0.73, 6.5, 38.36], [0.73, 6.5, 36.05], [5.67, 7.22, 36.05], [1.44, 1.41, 33.74], [0.73, 6.5, 33.74], [0.73, 6.5, 31.44], [1.44, 1.4, 31.42], [1.46, 1.41, 29.23], [0.72, 6.5, 29.03], [2.15, 3.59, 40.52], [4.26, 2.86, 40.74], [2.85, 5.77, 38.33], [2.15, 3.59, 38.36], [2.14, 3.59, 36.05], [0.03, 4.32, 36.05], [2.85, 5.77, 33.74], [2.14, 3.59, 33.74], [2.14, 3.6, 31.45], [2.85, 5.77, 31.41], [2.84, 5.75, 29.16], [2.15, 3.58, 29.06], [4.97, 5.04, 40.52], [0.03, 4.32, 40.74], [5.67, 7.22, 38.33], [4.97, 5.04, 38.36], [4.97, 5.04, 36.05], [2.85, 5.77, 36.05], [5.67, 7.22, 33.74], [4.97, 5.04, 33.74], [4.96, 5.05, 31.45], [5.67, 7.22, 31.43], [5.66, 7.23, 29.21], [4.97, 5.03, 29.09], [6.38, 2.13, 40.52], [1.44, 1.41, 40.74], [0.03, 4.31, 38.33], [6.38, 2.13, 38.36], [6.38, 2.13, 36.05], [4.26, 2.86, 36.05], [0.03, 4.32, 33.74], [6.38, 2.13, 33.74], [6.38, 2.12, 31.45], [0.03, 4.31, 31.42], [0.02, 4.31, 29.26], [6.39, 2.14, 29.05], [3.56, 0.68, 40.52], [5.68, 7.22, 40.74], [4.26, 2.86, 38.33], [3.56, 0.68, 38.36], [3.56, 0.68, 36.05], [1.44, 1.41, 36.05], [4.26, 2.86, 33.74], [3.56, 0.68, 33.74], [3.55, 0.66, 31.47], [4.26, 2.86, 31.44], [4.27, 2.87, 29.28], [3.55, 0.68, 29.21]], "relaxed_positions_A": [[4.66, 7.27, 7.26], [6.94, 1.23, 7.94], [6.95, 6.05, 7.93], [2.26, 0.0, 8.8], [5.84, 0.0, 8.61], [0.05, 3.64, 9.41], [4.77, 5.99, 9.37], [4.76, 1.27, 9.38], [2.27, 4.87, 9.97], [2.27, 2.41, 9.96], [6.87, 0.0, 10.13], [4.77, 3.64, 10.8], [1.19, 3.64, 10.75], [2.44, 0.0, 11.49], [0.18, 2.38, 11.55], [0.18, 4.9, 11.56], [4.59, 1.24, 12.2], [4.6, 6.03, 12.2], [2.34, 3.64, 12.15], [7.04, 0.0, 12.89], [3.52, 7.27, 12.94], [4.8, 3.64, 13.58], [2.45, 6.02, 13.65], [2.45, 1.25, 13.65], [6.96, 4.89, 14.3], [6.96, 2.38, 14.3], [4.61, 0.0, 14.38], [2.35, 3.64, 15.03], [5.88, 3.64, 15.03], [0.1, 0.0, 15.68], [4.8, 2.38, 15.75], [4.8, 4.89, 15.75], [2.26, 1.25, 16.4], [2.26, 6.02, 16.4], [6.96, 3.64, 16.47], [4.71, 0.0, 17.13], [1.18, 0.0, 17.13], [2.45, 3.64, 17.78], [0.1, 6.02, 17.85], [0.1, 1.25, 17.85], [4.61, 4.89, 18.5], [4.61, 2.38, 18.5], [2.26, 0.0, 18.57], [0.0, 3.64, 19.22], [3.53, 3.64, 19.22], [4.8, 0.0, 19.88], [2.45, 2.38, 19.95], [2.45, 4.89, 19.95], [6.96, 1.25, 20.6], [6.96, 6.02, 20.6], [4.61, 3.64, 20.67], [2.39, 7.27, 21.33], [5.9, 0.0, 21.31], [0.2, 3.64, 22.06], [4.83, 6.03, 22.05], [4.85, 1.25, 22.05], [2.32, 4.92, 22.74], [2.4, 2.41, 22.62], [7.01, -0.03, 22.74], [4.83, 3.67, 23.4], [1.35, 3.59, 23.47], [2.71, 7.32, 24.0], [0.33, 2.3, 24.18], [0.25, 4.76, 24.3], [4.99, 1.36, 24.83], [4.82, 6.01, 24.97], [2.5, 3.57, 24.83], [0.34, -0.09, 25.37], [3.77, 7.44, 25.59], [2.08, 5.76, 27.15], [1.12, 1.57, 27.17], [5.6, 0.01, 27.2], [0.44, 6.59, 40.68], [2.56, 5.87, 40.89], [1.15, 1.5, 38.49], [0.44, 6.59, 38.52], [0.44, 6.59, 36.2], [5.38, 7.32, 36.2], [1.15, 1.5, 33.9], [0.44, 6.59, 33.9], [0.46, 6.61, 31.62], [1.15, 1.51, 31.54], [1.15, 1.52, 29.2], [0.44, 6.59, 29.38], [1.85, 3.68, 40.68], [3.97, 2.96, 40.89], [2.56, 5.86, 38.49], [1.85, 3.68, 38.52], [1.85, 3.68, 36.2], [-0.26, 4.41, 36.2], [2.56, 5.87, 33.9], [1.85, 3.68, 33.9], [1.86, 3.69, 31.63], [2.55, 5.86, 31.52], [2.53, 5.85, 29.13], [1.85, 3.68, 29.34], [4.68, 5.14, 40.68], [-0.26, 4.41, 40.89], [5.38, 7.32, 38.49], [4.68, 5.14, 38.52], [4.68, 5.14, 36.2], [2.56, 5.87, 36.2], [5.38, 7.32, 33.9], [4.68, 5.14, 33.9], [4.66, 5.17, 31.62], [5.38, 7.32, 31.54], [5.38, 7.32, 29.25], [4.67, 5.13, 29.3], [6.09, 2.23, 40.68], [1.15, 1.5, 40.89], [-0.27, 4.41, 38.49], [6.09, 2.23, 38.52], [6.09, 2.23, 36.2], [3.97, 2.96, 36.2], [-0.26, 4.41, 33.9], [6.09, 2.23, 33.9], [6.1, 2.2, 31.63], [-0.27, 4.41, 31.55], [-0.27, 4.41, 29.41], [6.07, 2.24, 29.33], [3.26, 0.78, 40.68], [5.38, 7.32, 40.89], [3.97, 2.96, 38.49], [3.27, 0.78, 38.52], [3.26, 0.78, 36.2], [1.15, 1.5, 36.2], [3.97, 2.96, 33.9], [3.26, 0.78, 33.9], [3.25, 0.75, 31.62], [3.98, 2.95, 31.55], [3.97, 2.96, 29.4], [3.27, 0.77, 29.32]], "largest_force_eV_per_A": 0.073}, "notes_on_the_results": {"known_limit": "An outer plane is only partly filled on BaGeF₆(10-10) (which keeps F of a plane of F₃). Such a face's bare levels may be far from a real surface's, and so may the line-up where the crystals hardly bond. The crystals have begun to react or mix, which the values include, where atoms have lost at least half of their shortest bonds to their own crystal and are bonded to the other: 3 F of BaGeF₆ (from Ge to Zr). Against measurements of liquid metals on crystals with a gap, this method's works of separation did worse than predicting no change. They are those of ideal, clean faces, and can be many times the measured ones, above all on diamond, SiC and nitrides.", "warnings": ["The interface has rearranged, moving an atom of F in BaGeF₆ by 1.7 Å. The work includes that, and another search could end elsewhere."]}, "run_times": ["structure search with the learned potential PET-MAD and D3 (132 atoms): 395 s on 16 vCPUs (AMD EPYC).", "r²SCAN+rVV10 potentials and edges of a bulk crystal in our DFT code (8 atoms): 5 s on 16 vCPUs (AMD EPYC).", "HSE06 band edges of a bulk crystal in our DFT code (8 atoms): 10 s on 16 vCPUs (Intel Xeon).", "r²SCAN+rVV10 relaxation of a slab in our DFT code, 3 runs (60 to 132 atoms): 30 to 1,801 s each on 16 vCPUs (AMD EPYC, Intel Xeon).", "r²SCAN+rVV10 single point of a slab in our DFT code (132 atoms): 529 s on 60 vCPUs (Intel Xeon).", "r²SCAN+rVV10 single point of a slab in our DFT code, 2 runs (60 to 72 atoms): 55 to 98 s each on 16 vCPUs (AMD EPYC)."]}